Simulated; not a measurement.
{"formula": "YNiGa2", "space_group": "Cmmm", "property": "orbital make-up of the electronic states", "method": {"name": "r²SCAN, with Löwdin's projections of the states", "program": "our DFT code", "known_error": "In our tests on 61 crystals, our DFT code and VASP agreed within 0.05 eV on a centre and 1 point on a share nine times in ten, but another choice of orbitals often changes a share by 10 to 60% of itself, and typically moves a centre by 0.1 eV, or by 0.3 for an early metal's d and 0.7 for a metal's p."}, "notes": ["Our DFT code projects the states on free atoms' orbitals, made orthogonal by Löwdin's method, and our own script averages over energy, so counts and shares are approximate.", "A shell's centre is the mean energy of the middle 80% of its filled states, over all its element's atoms, and its marks are the means around their 10% and 90% points. Its count includes its share of the bonds, so a formally empty shell has one too.", "Energies are from the Fermi level, and states are counted down to −12 eV, or −17 for Y 4d, Ga 4s and Ga 4p. A shell may have gaps between its marks, so its centre is a mean and needn't be a level. Weight in a distant band can pull a mark far out, and the centre too.", "Densities of states are of both spins, and are converged to about 5%, except beside narrow peaks and in dips. Those at the Fermi level are averaged over about 0.1 eV, so beside a steep edge they take in its tail.", "The rest of the states lies in shells that aren't named, such as most elements' outer s, or in no orbital, as between the atoms. Most metals' empty p shells aren't projected on, so their neighbours' counts and shares take in part of that weight.", "The d shell of Y is wide enough to take in part of the neighbours' states, so its weight in the filled states and at the Fermi level can be too high."], "values": {"filled_shells": {"Y 4d": {"electrons_per_atom": 2.0, "centre_eV": -2.3, "lower_mark_eV": -6.7, "upper_mark_eV": -0.3}, "Ni 3d": {"electrons_per_atom": 8.8, "centre_eV": -2.05, "lower_mark_eV": -3.3, "upper_mark_eV": -1.0}, "Ga 4s": {"electrons_per_atom": 1.1, "centre_eV": -6.79, "lower_mark_eV": -9.2, "upper_mark_eV": -3.1}, "Ga 4p": {"electrons_per_atom": 2.4, "centre_eV": -2.83, "lower_mark_eV": -7.1, "upper_mark_eV": -0.5}}, "states_at_the_fermi_level_per_eV_per_atom": 0.45, "mean_states_per_eV_per_atom_in_ranges_from_the_fermi_level": {"−1.5 to 0 eV": 0.72, "−0.3 to 0 eV": 0.5, "0 to 0.3 eV": 0.44, "0 to 1.5 eV": 0.42}, "shares_at_the_fermi_level_percent": {"Ga 4p": 35, "Y 4d": 34, "Ni 3d": 25, "Ga 4s": 2, "the rest": 4}, "states_at_the_fermi_level_per_eV_per_atom_of_its_element": {"Y 4d": 0.61, "Ni 3d": 0.45, "Ga 4s": 0.018, "Ga 4p": 0.32}}, "structure": {"cell": {"a": 4.084, "b": 17.261, "c": 4.043}, "sites": [["Y", "4i", 0, 0.3571, 0], ["Ni", "4j", 0, 0.0743, 0.5], ["Ga", "2a", 0, 0, 0], ["Ga", "2c", 0.5, 0, 0.5], ["Ga", "4j", 0, 0.2095, 0.5]], "relaxed_in": "r²SCAN", "starting_structure": "a guess, made by putting other elements into another crystal's structure, and relaxing or resizing it with learned potentials"}, "ground_state": {"method": "r²SCAN", "program": "our DFT code", "energy_above_hull_meV_per_atom": 0, "magnetic_order": "none"}, "notes_on_the_results": {"notes": ["Within 1.5 eV of the Fermi level the density of states, per eV and atom and averaged over about 0.1 eV, is highest (1.12) at the lower end of that range. Within 1.5 eV of the Fermi level it is lowest (0.23) at the upper end of that range."]}, "run_times": {"this_property": ["Our DFT code, r²SCAN single point with density of states (8 atoms, 9×9×9 k-mesh, 4,624-point k-mesh for the density of states): 43 s on 16 vCPUs (AMD EPYC)."]}}